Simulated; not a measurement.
{"subject": "Segregation of N to the (11-23)[1-100] symmetric tilt boundary of Ru (hcp)", "series": ["Guests at the (11-23)[1-100] symmetric tilt boundary of Ru (hcp), in which the guest changes", "N at the grain boundaries of Ru (hcp), in which the boundary changes", "N at the (11-23)[1-100] symmetric tilt boundary of hcp metals, in which the host changes"], "method": "Plane-wave PAW r²SCAN, at a cutoff of 510 eV, with no spin–orbit coupling, zero-point energy or entropy. The periodic cell has 156 sites and one guest for every 0.83 nm² of the boundary, 9.2 Å from its images. Its size is fixed, and its second boundary, whose atoms are held, is 13.0 Å away. The learned potential PET-MAD proposed forms at the boundary from 64 starts. r²SCAN relaxed 7 of those forms, mostly the likeliest to be lowest. The perfect crystal, in a cell of 96 sites, was searched likewise. The starts had the guest both on sites and in holes, and an atom that it replaces goes to the perfect crystal. A guest beside a vacancy wasn't tried, and a large one may lie lower there. Relaxations ran to 0.015 eV/Å, looser than the program's default, on 4 k-points with a Gaussian smearing of 0.25 eV. Each energy is a single point on 25 k-points, at a smearing of 0.15 eV, with a search for lower electronic states, extrapolated to no smearing. In those the program solves a few k-points and interpolates to the rest, which isn't its default, and the search's trials take a coarser mesh. The other cells' meshes are about as dense. The other methods are such single points on r²SCAN's lowest structures, scaled to their own volume of Ru: PBEsol (480 eV, lengths × 0.9954) and RPBE (480 eV, lengths × 1.0116). Neighbours are an element's atoms up to 1.25 times as far as its nearest. A segregation energy is a form's energy less that of the guest's lowest form in the perfect crystal, so a negative one means that the boundary binds it. Whether the guest would dissolve or precipitate isn't tested.", "known_errors": "In our tests on 14 cases in metals, twice the area moved the lowest segregation energy by 0.04 eV on average (6% of the mean size, and at most 0.20 eV), and the change in the work of separation by 0.05 eV on average (5% of the mean size, and at most 0.39 eV). Harder searches on other potentials found a form over 0.05 eV lower, in the bulk or at the boundary, in none of 40 random cases, and on the faces in 1 of 40.", "lab_check": "This sort missed its lab check, of segregation energies in metals. Differences between guests' enthalpies in one metal were off by 0.43 eV, or 139% of their measured size. The median of three of our higher-energy boundaries stood for a polycrystal. Ours is the lowest site's energy at 0 K, while a measurement is made hot, and averages over many sites.", "clean_boundary": {"method": "r²SCAN", "crystal": "hcp", "disorientation_deg": 87.18, "energy_J_m2": 1.886, "excess_volume_A": 0.29, "work_of_separation_J_m2": 5.13, "roomiest_hole_radius_A": 2.09, "roomiest_hole_radius_in_the_bulk_A": 1.89, "repeat_in_coincidence_cells": 1, "found_by": "A search of 1,621 trials on interatomic potentials, ranked by the learned PET-MAD, varied the grains' slide, the boundary's number of atoms and its repeat, at the crystal's composition. r²SCAN relaxed the lowest candidates, and this is the lowest of those that ended soundly, or the simplest that ties with it."}, "in_the_perfect_crystal": [{"form": "interstitial", "r²SCAN": {"nearest_site_of_the_clean_cell_A": 1.89, "guest_to_neighbours_A": {"Ru": [2.0, 2.01, 2.01, 2.01, 2.01, 2.01]}, "guest_Voronoi_volume_A3": 8.1, "largest_move_of_the_host_A": 0.12, "guest_Bader_charge_e": -1.13}}, {"form": "interstitial", "r²SCAN": {"nearest_site_of_the_clean_cell_A": 1.5, "guest_to_neighbours_A": {"Ru": [1.84, 1.87, 1.87, 1.87]}, "guest_Voronoi_volume_A3": 9.5, "largest_move_of_the_host_A": 0.33, "guest_Bader_charge_e": -0.99, "above_the_lowest_eV": 0.19}}], "at_the_boundary": [{"form": "interstitial, 0.3 Å from the plane", "such_places_per_nm2": 7.26, "r²SCAN": {"nearest_site_of_the_clean_cell_A": 1.83, "guest_to_neighbours_A": {"Ru": [1.98, 1.99, 2.01, 2.03, 2.09]}, "guest_Voronoi_volume_A3": 9.7, "largest_move_of_the_host_A": 0.17, "guest_Bader_charge_e": -1.05, "segregation_energy_eV": -1.55}}, {"form": "interstitial, on the plane", "such_places_per_nm2": 3.63, "r²SCAN": {"nearest_site_of_the_clean_cell_A": 1.83, "guest_to_neighbours_A": {"Ru": [1.99, 1.99, 2.08, 2.09, 2.09]}, "guest_Voronoi_volume_A3": 9.8, "largest_move_of_the_host_A": 0.17, "guest_Bader_charge_e": -1.04, "segregation_energy_eV": -1.37}}, {"form": "interstitial, 0.9 Å from the plane", "such_places_per_nm2": 7.26, "r²SCAN": {"nearest_site_of_the_clean_cell_A": 1.38, "guest_to_neighbours_A": {"Ru": [1.93, 1.93, 1.98, 2.01, 2.36]}, "guest_Voronoi_volume_A3": 9.9, "largest_move_of_the_host_A": 0.56, "guest_Bader_charge_e": -1.01, "segregation_energy_eV": -1.32}}, {"form": "interstitial, 0.4 Å from the plane", "such_places_per_nm2": 7.26, "r²SCAN": {"nearest_site_of_the_clean_cell_A": 1.35, "guest_to_neighbours_A": {"Ru": [1.96, 2.01, 2.04, 2.07, 2.31]}, "guest_Voronoi_volume_A3": 10.1, "largest_move_of_the_host_A": 0.77, "guest_Bader_charge_e": -1.01, "segregation_energy_eV": -1.17}}, {"form": "interstitial, 1.0 Å from the plane", "such_places_per_nm2": 7.26, "r²SCAN": {"nearest_site_of_the_clean_cell_A": 1.76, "guest_to_neighbours_A": {"Ru": [1.94, 2.0, 2.03, 2.05, 2.1, 2.31]}, "guest_Voronoi_volume_A3": 9.1, "largest_move_of_the_host_A": 0.2, "guest_Bader_charge_e": -1.08, "segregation_energy_eV": -0.98}}, {"form": "interstitial, 1.4 Å from the plane", "such_places_per_nm2": 7.26, "r²SCAN": {"nearest_site_of_the_clean_cell_A": 1.16, "guest_to_neighbours_A": {"Ru": [1.94, 1.94, 1.98, 2.01]}, "guest_Voronoi_volume_A3": 10.2, "largest_move_of_the_host_A": 0.85, "guest_Bader_charge_e": -1.01, "segregation_energy_eV": -0.88}}], "lowest_form": {"segregation_energy_eV": {"r²SCAN": -1.55, "PBEsol": -1.59, "RPBE": -1.42}, "agreement": "The methods agree on the sign. In r²SCAN, PBEsol and RPBE the boundary binds the guest. They span 0.17 eV, or 11% of the largest."}, "cohesion": {"method": "The cell is parted at the weakest cut that was found for the clean boundary (others may be as weak) by 13 Å of vacuum, with a dipole correction, and relaxed. The change in the work of separation is the guest's energy on the faces less that in its lowest form at the boundary (Rice and Wang's measure), so a positive one strengthens it and a negative one embrittles it. This is ideal brittle parting, with no plasticity, and it matters only as far as the guest gathers there. r²SCAN relaxed 3 of the potential's forms on the faces.", "lab_check": "This sort passed its lab check, of the sign of a guest's effect on cohesion in metals. Most of those measurements are loose, and the size of the change is unchecked.", "doubts": ["Some of these results are doubtful; see the notes after them."], "with_the_guest_in_its_lowest_form_on_or_just_under_either_face": {"form": "added, 0.5 Å beyond the outermost plane of a face", "r²SCAN": {"guest_to_neighbours_A": {"Ru": [1.91, 1.97, 1.98]}, "largest_move_of_the_host_A": 0.19, "guest_Bader_charge_e": -0.94, "change_in_work_function_eV": 0.17, "segregation_energy_eV": -2.93}, "change_in_work_of_separation_eV_per_guest": {"r²SCAN": -1.38, "PBEsol": -1.35, "RPBE": -1.44}, "at_this_coverage": {"r²SCAN": {"J_m2": -0.27, "percent_of_the_clean_work": -5.2}}, "agreement": "The methods agree on the sign. In r²SCAN, PBEsol and RPBE it lowers the work of separation of the boundary. They span 0.09 eV, or 6% of the largest."}, "with_the_guest_left_where_that_cut_finds_it": "the same form", "notes_on_the_results": {"doubts": ["In r²SCAN, on the faces, the cell without the guest is magnetic, which may be an artefact."]}}, "structure": {"about": "The lowest form at the boundary, relaxed in r²SCAN, in Å, from the guest outwards. The boundary is normal to z.", "cell": [[7.025, -5.884, 0.0], [7.025, 5.884, 0.0], [0.0, 0.0, 26.038]], "atoms": "N 0.00 0.00 0.00; Ru 1.06 1.63 0.40; Ru -1.60 0.70 -0.95; Ru 0.85 -0.24 -1.80; Ru -0.21 -1.77 0.96; Ru -1.21 0.66 1.57; Ru 1.20 -0.17 2.44; Ru 2.27 -1.84 -0.35; Ru -2.48 -1.80 -0.33; Ru 0.04 -2.76 -1.39; Ru 0.01 2.28 -2.29; Ru -1.54 -1.18 -2.80; Ru 3.25 0.63 -0.90; Ru -0.36 3.19 2.01; Ru -1.15 -1.14 3.44; Ru 3.47 0.69 1.52; Ru 1.98 -2.71 2.00; Ru -3.68 1.63 0.31; Ru -0.10 4.09 -0.32; Ru 2.35 3.12 -1.36; Ru -0.37 1.34 3.94; Ru -2.35 3.17 -1.38; Ru 1.99 2.30 2.88; Ru -3.50 -0.16 2.41; Ru 2.37 1.29 -3.30; Ru -2.33 1.29 -3.33; Ru 0.03 0.37 -4.25; Ru -3.88 -0.24 -1.76; Ru -2.69 -2.70 1.99; Ru 3.15 -1.17 -2.80; Ru 0.82 -2.10 -3.78; Ru -1.29 -4.24 0.37; Ru -2.69 2.30 2.88; Ru -0.36 -3.62 2.91; Ru -2.31 -3.63 -2.25; Ru 4.48 -1.73 0.92; Ru 2.36 -3.65 -2.26; Ru 1.18 -2.08 4.41; Ru 3.53 -1.13 3.40; Ru -4.86 -1.65 0.89; Ru 1.97 0.41 4.87; Ru 0.81 4.70 -2.80; Ru -1.52 3.78 -3.78; Ru 0.81 2.84 -4.74; Ru -2.71 0.41 4.88; Ru 0.02 -4.60 -3.29; Ru -2.31 -0.57 -5.24; Ru 2.37 -0.56 -5.24; Ru 5.52 -0.22 -1.72; Ru -3.86 -2.10 -3.78; Ru -1.54 -3.04 -4.73; Ru -0.37 -0.54 5.86; Ru -1.16 3.81 4.40; Ru 1.20 4.76 3.40; Ru 4.32 1.33 3.92; Ru -3.50 -2.07 4.40; Ru -5.90 0.70 1.53; Ru 1.20 2.88 5.36; Ru -1.52 1.92 -5.74; Ru -6.15 0.62 -0.90; Ru -1.15 -3.01 5.37; Ru -4.66 0.37 -4.25; Ru 5.86 -0.18 2.37; Ru 4.71 0.37 -4.24; Ru 0.03 -1.50 -6.21; Ru 3.14 -3.04 -4.74; Ru -5.04 1.33 3.93; Ru -1.16 1.94 6.35; Ru 3.16 1.91 -5.72; Ru 0.82 0.99 -6.70; Ru -3.49 2.88 5.36; Ru 0.82 -3.98 -5.72; Ru 1.97 -1.47 6.84; Ru 4.31 -0.54 5.85; Ru -0.37 -5.48 4.88; Ru 0.03 5.32 -5.24; Ru 1.18 1.01 7.32; Ru -2.71 -1.47 6.84; Ru 3.53 1.94 6.34; Ru 1.18 -3.95 6.35; Ru -5.06 -0.54 5.85; Ru -3.86 0.99 -6.70; Ru -1.53 0.05 -7.69; Ru -4.65 -1.50 -6.21; Ru -2.30 -2.42 -7.19; Ru 4.71 -1.49 -6.21; Ru 2.38 -2.42 -7.19; Ru 0.04 3.47 -7.19; Ru -0.37 4.41 6.83; Ru -3.50 1.01 7.32; Ru -0.38 -2.40 7.81; Ru 3.16 0.05 -7.68; Ru -1.15 0.07 8.31; Ru 0.83 -0.88 -8.64; Ru 5.51 0.98 -6.70; Ru 1.96 3.49 7.81; Ru 0.04 -3.36 -8.18; Ru -2.31 2.52 -8.18; Ru -1.16 -4.88 7.33; Ru 2.38 2.52 -8.17; Ru -2.72 3.49 7.81; Ru 3.53 0.07 8.31; Ru -0.37 2.54 8.80; Ru 0.03 1.61 -9.12; Ru 1.17 -0.86 9.26; Ru -3.85 -0.88 -8.64; Ru 1.97 -3.35 8.80; Ru -2.72 -3.35 8.80; Ru -6.21 0.05 -7.68; Ru -1.52 -1.82 -9.63; Ru -3.51 -0.87 9.26; Ru 1.97 1.62 9.74; Ru -5.84 0.07 8.31; Ru -2.71 1.62 9.74; Ru 5.51 -0.88 -8.64; Ru 3.16 -1.81 -9.63; Ru -4.65 1.61 -9.12; Ru 4.72 1.61 -9.12; Ru -2.31 0.64 -10.15; Ru 2.37 0.64 -10.15; Ru -1.16 -1.81 10.26; Ru 0.82 4.07 -9.63; Ru -0.37 -4.26 9.74; Ru -0.37 0.65 10.78; Ru 5.86 -0.87 9.26; Ru 3.53 -1.81 10.26; Ru 0.06 -0.23 -11.02; Ru 0.83 -2.78 -10.68; Ru 1.18 4.08 10.26; Ru -1.51 3.11 -10.68; Ru 0.03 -5.24 -10.15; Ru 3.18 3.11 -10.68; Ru 4.31 0.65 10.78; Ru 1.17 -2.77 11.31; Ru 0.89 2.26 -11.50; Ru -1.17 3.12 11.31; Ru 1.95 -0.23 11.64; Ru -5.05 0.65 10.78; Ru -4.63 -0.23 -11.02; Ru -2.73 -0.23 11.64; Ru 4.74 -0.23 -11.02; Ru -1.45 -3.63 -11.50; Ru -3.51 -2.77 11.31; Ru -3.79 2.26 -11.50; Ru 1.11 2.26 12.12; Ru 2.21 -1.24 -12.13; Ru -2.47 -1.24 -12.13; Ru -1.23 -3.63 12.12; Ru -0.21 -1.24 12.75; Ru -1.34 1.24 -12.71; Ru -3.57 2.26 12.12; Ru -0.13 4.65 -12.13; Ru 3.34 1.24 -12.71; Ru 6.63 -0.23 11.64; Ru 1.00 -4.64 -12.71; Ru 4.48 -1.24 12.75; Ru -4.89 -1.24 12.75"}, "run_times": ["relaxations with the learned potential PET-MAD, which propose the guest's sites, 3 runs (96 to 156 atoms): 95 to 396 s each on 16 vCPUs (AMD EPYC).", "r²SCAN relaxation, 4 runs (96 to 97 atoms): 80 to 244 s each on 8 vCPUs (AMD EPYC).", "r²SCAN single point, with a search for lower electronic states, in the DFT code, 3 runs (96 to 97 atoms): 664 to 996 s each on 8 vCPUs (AMD EPYC).", "PBEsol stresses of the perfect crystal, for its lattice, in the DFT code (2 atoms): 13 s on 16 vCPUs (AMD EPYC).", "PBEsol single point, with a search for lower electronic states, in the DFT code, 2 runs (96 to 97 atoms): 510 to 578 s each on 8 vCPUs (AMD EPYC).", "RPBE stresses of the perfect crystal, for its lattice, in the DFT code (2 atoms): 13 s on 16 vCPUs (AMD EPYC).", "RPBE single point, with a search for lower electronic states, in the DFT code, 2 runs (96 to 97 atoms): 440 to 588 s each on 8 vCPUs (AMD EPYC).", "r²SCAN relaxation, 9 runs (156 to 157 atoms): 210 to 622 s each on 16 vCPUs (AMD EPYC, Intel Xeon).", "r²SCAN single point, with a search for lower electronic states, in the DFT code, 2 runs (156 to 157 atoms): 1,562 to 1,775 s each on 16 vCPUs (AMD EPYC, Intel Xeon).", "r²SCAN relaxation, 8 runs (156 to 157 atoms): 16 to 69 s each on one H200.", "r²SCAN single point, with a search for lower electronic states, in the DFT code, 7 runs (156 to 157 atoms): 51 to 269 s each on one H200.", "PBEsol single point, with a search for lower electronic states, in the DFT code, 4 runs (156 to 157 atoms): 30 to 49 s each on one H200.", "RPBE single point, with a search for lower electronic states, in the DFT code, 4 runs (156 to 157 atoms): 30 to 50 s each on one H200."]}